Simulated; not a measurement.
{"property": "how strain changes a point defect's energies", "host": "α-quartz", "formula": "SiO2", "defect": "B on a site of Si paired with an interstitial K", "symbol": "B_Si–K_i", "method": "Plane-wave PAW DFT, in a supercell of 144 sites with one k-point away from Γ, Gaussian smearing of 0.01 eV and no symmetry, at 0 K and without vibrations, dispersion or spin–orbit coupling. Each charge starts from its own lowest site, structure and spin, which a search of many sites, rebonded shapes and random moves had found in r²SCAN and HSE06, without strain and with an older build. HSE06 relaxed the atoms to 0.005 eV/Å without strain, and to 0.01 at each strain of the series. DD-r²SCAN, r²SCAN and HSEsol each moved the atoms again, without strain. Each method has its own lattice and elastic constants, and its cutoff's middle is 510 eV in HSE06, 570 eV in DD-r²SCAN, 570 eV in r²SCAN and 570 eV in HSEsol. DD-r²SCAN is a dielectric-dependent global hybrid on r²SCAN, whose 41.7% of exact exchange is the inverse of r²SCAN's optical permittivity. G₀W₀ gives only the slope of the host's gap, on r²SCAN's orbitals and lattice and among 4×4×2 k-points, and warned that its gap or screening isn't converged. Each relaxed cell was searched for lower electronic states, with an open shell's net spin held. A strained one starts from the unstrained structure and magnetic order, so another form may come lower under strain. Dipoles come from the stress less the perfect supercell's, averaged over the defect's own symmetry. Charged formation energies have Kumagai and Oba's correction, with r²SCAN's static permittivity and its slope in the strain. Their dipoles take the band edge's own slope, in place of the program's estimated offset.", "known_error": "Against measurements, and as a share of their mean size, HSE06 missed the volumes of 12 dopants in Si, Ge, GaAs and diamond by 20% on average, the pressure shifts of 16 levels in Si, Ge, GaAs and InP by 19%, and the traceless dipoles of 6 defects in Si and diamond by 26%, with every clear sign right. Most of those levels' shifts are largely the band's own. No other host was checked, and so no oxide or nitride.", "definitions": "Strain and stress are positive in tension. The conventional cell's a lies along x and its b in the plane of x and y, and tensors are listed as xx, yy, zz, yz, xz and xy. The elastic dipole is minus the formation energy's slope in the strain, with the atoms' chemical potentials fixed. The relaxation volume is that energy's slope in the pressure, where 1 Å³ is 6.24 meV/GPa. It's the crystal's change of volume at a fixed number of sites. An atom's listed neighbours are only its nearest, and may leave out bonds that are over about a tenth longer. A charged defect's values depend on where its electrons go, and have the Fermi level tied to the valence band's top unless they name the conduction band. Where a strain splits either edge, dipoles and slopes take its mean, while the series takes the highest valence state and the lowest conduction one. Under biaxial strain the crystal is a film on the named plane with a free face, and under uniaxial stress a bar along the named direction with free sides, both by linear elasticity. Slopes are for the printed orientation under each equivalent plane or direction. The series takes at each sign the one that lowers the energy most, as if the defect could turn. Each charge is oriented and turned by itself, so the difference of two charges' printed slopes needn't be a level's. The values hold only for the printed form and its copies under the host's symmetry. Any form on an unlike site or along an unlike bond wasn't strained, though it can lie close in energy and have slopes of the other sign.", "notes": ["In this host relaxation volumes, and the slopes that follow from them, can depend on the supercell's size. In r²SCAN a larger supercell changed 5 of 14 tested states' relaxation volumes in this host by 12 to 26%.", "A charged state's volume from the pressure series' energies is rough in this host. A level that involves a strongly relaxed state can depend on the cell. ", "By the search it can also take the charge -2, at which it wasn't strained.", "All the methods share a supercell and k-point that needn't have the host's symmetry. Where an unpaired electron has nearly equal orbitals to choose from, that can pick one or turn the dipole.", "r²SCAN has no value for the charge +1, since an atom moved 0.69 Å from HSE06's structure.", "In HSE06 an atom of the charge +1 moved 0.6 Å from the structure that the search had found.", "The series has no value for the charge +1 at a biaxial strain of +2%, since the whole supercell distorted, so the strained host may not be stable around it.", "r²SCAN has no value for the charge 0, since an atom moved 0.55 Å from HSE06's structure.", "In HSE06 even the far atoms around the charge 0 moved by a mean 0.13 Å, so its dipole probably depends on the supercell.", "At a volume change of +1.5% in HSE06, the charge 0 may have changed its form, as an atom moved 0.33 Å.", "At a biaxial strain of -2% in HSE06, the charge 0 may have changed its form, as an atom moved 0.38 Å.", "The series has no value for the charge 0 at a biaxial strain of +1% and a biaxial strain of +2%, since the whole supercell distorted, so the strained host may not be stable around it."], "host_crystal": {"space_group": "P3_221", "a_b_c_Å": {"HSE06": [4.982, 4.982, 5.467], "DD-r²SCAN": [4.904, 4.904, 5.392], "r²SCAN": [4.919, 4.919, 5.416], "HSEsol": [4.932, 4.932, 5.418]}, "volume_per_atom_Å3": {"HSE06": 13.06, "DD-r²SCAN": 12.48, "r²SCAN": 12.61, "HSEsol": 12.68}, "bulk_modulus_GPa": {"HSE06": 32, "DD-r²SCAN": 36, "r²SCAN": 38, "HSEsol": 31}, "elastic_constants_in_HSE06_GPa": {"C11": 87, "C12": -3, "C13": 7, "C14": 20, "C24": -20, "C33": 94, "C44": 55, "C56": 20, "C66": 45}, "band_gap_eV": {"HSE06": 7.7, "DD-r²SCAN": 10.63, "r²SCAN": 6.61, "HSEsol": 7.73}, "gap_under_pressure_meV_per_GPa": {"HSE06": 105.0, "DD-r²SCAN": 129.0, "r²SCAN": 93.1, "HSEsol": 104.0, "G₀W₀": 77.2}, "dipole_to_add_per_unit_charge_for_the_conduction_band_in_HSE06_eV": [3.5, 3.5, 3.0, 0.0, 0.0, 0.0]}, "states": [{"charge": 1, "net_spin_μB": 1, "structure_in_HSE06": {"point_group_within_0.04_Å": "1", "in_words": "One B lies between the sites, with 3 O at 1.35 to 1.38 Å. One K lies between the sites, with 7 O at 2.52 to 2.77 Å, 1 B at 2.81 Å, 1 Si at 3.00 Å, 2 Si at 3.21 to 3.26 Å and 1 Si at 3.46 Å. One O lies between the sites, with 1 Si at 1.66 Å. A site of Si, which in the perfect crystal has 4 neighbours at a mean 1.61 Å, is empty, with 1 O at 1.47 Å and 1 O at 1.76 Å from its middle. A site of O, which in the perfect crystal has 2 neighbours at a mean 1.61 Å, is empty, with 1 Si at 1.76 Å from its middle. A site of O, which in the perfect crystal has 2 neighbours at a mean 1.61 Å, is empty, with 1 Si at 1.85 Å from its middle. In all, the count of empty sites is 3, and that of guests and atoms off their own sites 4. The host's other largest moves are O by 0.59 Å, O by 0.54 Å, O by 0.54 Å and O by 0.48 Å. The largest moments, in μB, are 0.84 on O.", "nearest_atoms_Å": ["B -1.02 0.95 0.34", "O 0.86 0.14 -1.63", "O -1.38 -0.30 0.80", "K 1.07 -0.89 0.67", "O -0.04 1.62 1.01", "O -1.50 1.41 -0.84", "Si -1.86 -1.40 1.90", "Si 2.31 0.81 -2.08", "O 3.37 0.82 -0.87", "O -0.53 -2.08 2.58", "O 2.78 -0.13 -3.29", "O 2.81 -2.70 1.18", "O 2.71 -0.49 2.60", "O -2.73 -0.61 2.99", "O 1.23 -3.10 -0.84", "Si 3.72 -1.56 1.90", "Si 2.43 -3.78 0.02"]}, "Bader_charges_and_volumes_in_HSE06": "B +2.44 e and 1.5 Å³; K +0.86 e and 16.9 Å³; O -0.89 e and 16.5 Å³; the perfect host's O -1.68 e and 18.2 Å³; the perfect host's Si +3.35 e and 2.7 Å³", "elastic_dipole_eV": {"HSE06": [10.5, 3.3, 7.5, -3.1, -4.9, -6.4], "DD-r²SCAN": [11.4, 4.7, 8.7, -4.2, -4.9, -6.7], "HSEsol": [9.9, 3.8, 7.4, -3.7, -4.7, -6.3]}, "relaxation_volume_Å3": {"HSE06": 35.5, "DD-r²SCAN": 36.6, "HSEsol": 36.2}, "relaxation_volume_with_the_Fermi_level_at_the_conduction_band_Å3": {"HSE06": 52.3, "DD-r²SCAN": 57.3, "HSEsol": 52.9}, "slopes_of_the_formation_energy": {"meV_per_%_of_biaxial_strain": {"(0 0 1)": {"HSE06": -127, "DD-r²SCAN": -147, "HSEsol": -128}}, "meV_per_%_of_strain_under_uniaxial_stress": {"[1 0 0]": {"HSE06": -110, "DD-r²SCAN": -118, "HSEsol": -106}, "[1 1 0]": {"HSE06": 6, "DD-r²SCAN": 14, "HSEsol": 12}, "[0 1 0]": {"HSE06": -78, "DD-r²SCAN": -84, "HSEsol": -76}}}}, {"charge": 0, "net_spin_μB": 0, "structure_in_HSE06": {"point_group_within_0.1_Å": "1", "in_words": "One B has 4 O at 1.42 to 1.53 Å, and lies 0.35 Å from a site of Si, which in the perfect crystal has 4 neighbours at a mean 1.61 Å. One K lies between the sites, with 5 O at 2.42 to 2.58 Å, 1 B at 2.72 Å, 2 O at 2.84 to 2.89 Å, 2 Si at 2.98 to 3.02 Å and 2 Si at 3.27 to 3.32 Å. One O lies between the sites, with 2 Si at 1.60 to 1.63 Å. A site of O, which in the perfect crystal has 2 neighbours at a mean 1.61 Å, is empty, with 1 Si at 1.54 Å and 1 Si at 1.93 Å from its middle. In all, the count of empty sites is 1, and that of guests and atoms off their own sites 4. The host's other largest moves are O by 0.63 Å, O by 0.60 Å, O by 0.56 Å and O by 0.56 Å.", "nearest_atoms_Å": ["B -1.77 0.50 -0.03", "O 1.95 0.56 -0.60", "O -2.46 -0.70 0.63", "K -0.21 -1.25 1.33", "O -2.67 1.17 -0.91", "O -1.28 1.36 1.04", "O -0.61 -0.05 -0.80", "Si 3.40 0.43 0.06", "Si -3.18 -1.55 1.77", "Si 0.67 0.45 -1.60", "O 4.58 0.38 -1.01", "O 1.70 -2.87 1.26", "O 1.70 -0.73 2.83", "O -2.07 -2.33 2.75", "O 0.00 -3.27 -0.72", "Si 2.65 -1.76 2.00", "Si 1.21 -3.95 0.13", "Si 1.25 0.59 3.69", "O 3.61 -2.46 3.05"]}, "Bader_charges_and_volumes_in_HSE06": "B +2.46 e and 1.2 Å³; K +0.85 e and 16.6 Å³; O -1.68 e and 18.3 Å³", "elastic_dipole_eV": {"HSE06": [7.4, 4.3, 2.2, -4.0, 1.9, -3.1], "DD-r²SCAN": [9.8, 4.1, 2.5, -4.4, 1.0, -3.2], "HSEsol": [8.4, 3.7, 2.1, -4.2, 0.9, -3.1]}, "relaxation_volume_Å3": {"HSE06": 24.1, "DD-r²SCAN": 25.3, "HSEsol": 25.5}, "slopes_of_the_formation_energy": {"meV_per_%_of_biaxial_strain": {"(0 0 1)": {"HSE06": -114, "DD-r²SCAN": -135, "HSEsol": -119}}, "meV_per_%_of_strain_under_uniaxial_stress": {"[1 0 0]": {"HSE06": -86, "DD-r²SCAN": -109, "HSEsol": -96}, "[1 1 0]": {"HSE06": -5, "DD-r²SCAN": 3, "HSEsol": 3}, "[0 1 0]": {"HSE06": -73, "DD-r²SCAN": -67, "HSEsol": -64}}}}], "levels": [{"transition": "(+1/0)", "above_the_valence_band_eV": {"HSE06": 1.47, "DD-r²SCAN": 3.22, "HSEsol": 1.24}, "growth_of_its_distance_from_the_valence_band_meV_per_GPa": {"HSE06": -71, "DD-r²SCAN": -71, "HSEsol": -67}, "growth_of_its_distance_from_the_conduction_band_meV_per_GPa": {"HSE06": 176, "DD-r²SCAN": 200, "HSEsol": 171}}], "agreement_of_the_methods": "Each of the defect's volumes and slopes has 3 methods. Of the 12 that aren't close to zero, they agree on every sign, and their range is a median 11% of the largest size. They agree on the order of the charges' volumes.", "series_in_HSE06": {"hydrostatic_pressure": {"volume_change_%": [-1.5, 0.0, 1.5], "pressure_GPa": [0.52, 0.0, -0.45], "band_gap_eV": [7.754, 7.702, 7.649], "charge_+1": {"change_in_formation_energy_meV": [106, 0, -98], "the_same_at_the_conduction_band_meV": [158, 0, -151], "mean_distance_from_B_to_its_3_nearest_O_Å": [1.363, 1.364, 1.365], "mean_distance_from_K_to_its_7_nearest_O_Å": [2.616, 2.628, 2.64]}, "charge_0": {"change_in_formation_energy_meV": [72, 0, -79], "mean_distance_from_B_to_its_4_nearest_O_Å": [1.474, 1.475, 1.475], "mean_distance_from_K_to_its_5_nearest_O_Å": [2.475, 2.492, 2.521]}, "(+1/0)_above_the_valence_band_eV": [1.437, 1.471, 1.489]}, "biaxial_strain_on_(0 0 1)": {"strain_%": [-2.0, -1.0, 0.0, 1.0, 2.0], "stress_GPa": [-1.82, -0.88, 0.0, 0.78, 1.53], "volume_change_per_unit_strain": 1.85, "band_gap_eV": [7.834, 7.768, 7.702, 7.633, 7.55], "rise_of_the_valence_top_beyond_its_mean_slope_meV": [-1, -1, 0, 4, 21], "charge_+1": {"change_in_formation_energy_meV": [262, 127, 0, -119, null], "the_same_at_the_conduction_band_meV": [394, 193, 0, -188, null], "mean_distance_from_B_to_its_3_nearest_O_Å": [1.362, 1.363, 1.364, 1.365, null], "mean_distance_from_K_to_its_7_nearest_O_Å": [2.616, 2.621, 2.628, 2.638, null]}, "charge_0": {"change_in_formation_energy_meV": [244, 117, 0, null, null], "mean_distance_from_B_to_its_4_nearest_O_Å": [1.472, 1.474, 1.475, null, null], "mean_distance_from_K_to_its_5_nearest_O_Å": [2.459, 2.474, 2.492, null, null]}, "(+1/0)_above_the_valence_band_eV": [1.452, 1.46, 1.471, null, null]}, "uniaxial_stress_along_[1 0 0]_unless_another_is_named": {"strain_%": [-1.0, 0.0, 1.0], "stress_GPa": [-0.8, 0.0, 0.8], "volume_change_per_unit_strain": 0.89, "band_gap_eV": [7.733, 7.702, 7.657], "rise_of_the_valence_top_beyond_its_mean_slope_meV": [0, 0, 13], "charge_+1": {"direction": ["[1 1 0]", null, "[1 0 0]"], "change_in_formation_energy_meV": [-4, 0, -100], "the_same_at_the_conduction_band_meV": [26, 0, -145], "mean_distance_from_B_to_its_3_nearest_O_Å": [1.364, 1.364, 1.365], "mean_distance_from_K_to_its_7_nearest_O_Å": [2.624, 2.628, 2.62]}, "charge_0": {"direction": ["[1 1 0]", null, "[1 0 0]"], "change_in_formation_energy_meV": [4, 0, -76], "mean_distance_from_B_to_its_4_nearest_O_Å": [1.475, 1.475, 1.476], "mean_distance_from_K_to_its_5_nearest_O_Å": [2.486, 2.492, 2.504]}, "(+1/0)_above_the_valence_band_eV": [1.479, 1.471, 1.494]}}, "run_times": ["HSE06 relaxation and search for lower states of the perfect supercell, in the DFT code (144 atoms): 24 s on one H200.", "HSE06 relaxation and search for lower states, in the DFT code, 2 runs (145 atoms): 27 to 43 s each on one H100.", "HSE06 relaxations and searches for lower states under strain of the perfect supercell, in the DFT code, 2 runs (144 atoms): 36 to 37 s each on one H100.", "HSE06 relaxations and searches for lower states under strain of the perfect supercell, in the DFT code, 2 runs (144 atoms): 39 to 68 s each on one H200.", "HSE06 relaxations and searches for lower states under strain, in the DFT code, 2 runs (145 atoms): 194 to 214 s each on one H100.", "DD-r²SCAN relaxation and search for lower states of the perfect supercell, in the DFT code (144 atoms): 47 s on one H200.", "DD-r²SCAN relaxation and search for lower states, in the DFT code, 2 runs (145 atoms): 38 to 58 s each on one H100.", "r²SCAN relaxation and search for lower states of the perfect supercell, in the DFT code (144 atoms): 97 s on 8 vCPUs (AMD EPYC).", "r²SCAN relaxation and search for lower states, in the DFT code, 2 runs (145 atoms): 179 to 729 s each on 8 vCPUs (AMD EPYC 9755).", "HSEsol relaxation and search for lower states of the perfect supercell, in the DFT code (144 atoms): 46 s on one H200.", "HSEsol relaxation and search for lower states, in the DFT code, 2 runs (145 atoms): 36 to 51 s each on one H100."]}